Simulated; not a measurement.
{"series": "S at the Σ5 (001) twist boundary of fcc metals", "what_changes": "the host", "about": "These values are gathered from the members' own records, and the series may have further members that aren't given here. A pair of members is compared in the methods that have both. The methods disagree on it if two put it in opposite orders, each by more than any stated margin, and it's otherwise too close to tell if one is within that margin. Signs are counted likewise. A percentage is null where the mean size is within the margin. Agreement between methods doesn't show that they're right.", "quantities": [{"quantity": "segregation energy, in eV: the guest's lowest form at the boundary less its lowest in the bulk, so negative where it's bound", "methods_and_checks": ["r²SCAN relaxations, from a learned potential's search, with the other methods as single points on those structures, scaled to their own lattices. They're at 0 K, with one guest in a small periodic cell. In our tests on 14 cases in metals, twice the area moved the lowest segregation energy by 0.04 eV on average (6% of the mean size, and at most 0.20 eV), and the change in the work of separation by 0.05 eV on average (5% of the mean size, and at most 0.39 eV). Harder searches on other potentials found a form over 0.05 eV lower, in the bulk or at the boundary, in none of 40 random cases, and on the faces in 1 of 40. This sort missed its lab check, of segregation energies in metals. Differences between guests' enthalpies in one metal were off by 0.43 eV, or 139% of their measured size. The median of three of our higher-energy boundaries stood for a polycrystal. Ours is the lowest site's energy at 0 K, while a measurement is made hot, and averages over many sites."], "members": [{"member": "Cu", "r²SCAN": -0.7, "PBEsol": -0.64, "RPBE": -0.58}, {"member": "Rh", "r²SCAN": -1.37, "PBEsol": -1.34, "RPBE": -1.22}, {"member": "Ir", "r²SCAN": -1.75, "PBEsol": -1.63, "RPBE": -1.54}], "agreement": {"margin": 0.05, "all methods": {"on_each_member's_sign": {"agree": 3, "disagree": 0}, "on_each_pair's_order": {"agree": 3, "disagree": 0}}, "PBEsol against r²SCAN": {"on_each_member's_sign": {"agree": 3, "disagree": 0}, "on_each_pair's_order": {"agree": 3, "disagree": 0}, "mean_difference": 0.07, "mean_absolute_difference_as_percent_of_the_mean_size": 5.5, "mean_absolute_difference_in_changes_between_members_as_percent_of_their_mean_size": 8.6}, "RPBE against r²SCAN": {"on_each_member's_sign": {"agree": 3, "disagree": 0}, "on_each_pair's_order": {"agree": 3, "disagree": 0}, "mean_difference": 0.16, "mean_absolute_difference_as_percent_of_the_mean_size": 12.6, "mean_absolute_difference_in_changes_between_members_as_percent_of_their_mean_size": 8.6}}}, {"quantity": "change in the ideal work of separation, in eV for each guest, when the boundary is parted into two free faces, with the guest in its lowest form on or just under either face", "methods_and_checks": ["r²SCAN relaxations, from a learned potential's search, with the other methods as single points on those structures, scaled to their own lattices. They're at 0 K, with one guest in a small periodic cell. In our tests on 14 cases in metals, twice the area moved the lowest segregation energy by 0.04 eV on average (6% of the mean size, and at most 0.20 eV), and the change in the work of separation by 0.05 eV on average (5% of the mean size, and at most 0.39 eV). Harder searches on other potentials found a form over 0.05 eV lower, in the bulk or at the boundary, in none of 40 random cases, and on the faces in 1 of 40. This sort passed its lab check, of the sign of a guest's effect on cohesion in metals. Most of those measurements are loose, and the size of the change is unchecked."], "members": [{"member": "Cu", "r²SCAN": -2.12, "PBEsol": -1.95, "RPBE": -1.93}, {"member": "Rh", "r²SCAN": -2.73, "PBEsol": -2.72, "RPBE": -2.57}, {"member": "Ir", "r²SCAN": -3.79, "PBEsol": -3.73, "RPBE": -3.55}], "agreement": {"margin": 0.05, "all methods": {"on_each_member's_sign": {"agree": 3, "disagree": 0}, "on_each_pair's_order": {"agree": 3, "disagree": 0}}, "PBEsol against r²SCAN": {"on_each_member's_sign": {"agree": 3, "disagree": 0}, "on_each_pair's_order": {"agree": 3, "disagree": 0}, "mean_difference": 0.08, "mean_absolute_difference_as_percent_of_the_mean_size": 2.8, "mean_absolute_difference_in_changes_between_members_as_percent_of_their_mean_size": 9.6}, "RPBE against r²SCAN": {"on_each_member's_sign": {"agree": 3, "disagree": 0}, "on_each_pair's_order": {"agree": 3, "disagree": 0}, "mean_difference": 0.197, "mean_absolute_difference_as_percent_of_the_mean_size": 6.8, "mean_absolute_difference_in_changes_between_members_as_percent_of_their_mean_size": 4.8}}}]}